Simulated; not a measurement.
{"reaction": "Rh(EtCp)(CO) + CH3CH2I → Rh(C2H5)(EtCp)I(CO)", "what": "Oxidative addition in the gas: the metal inserts into the C–I bond of CH3CH2I.", "abbreviations": {"EtCp": "ethylcyclopentadienyl, C7H9"}, "about": "One reaction of two uncharged molecules in the gas. The first is a precursor for atomic layer or chemical vapour deposition, a fragment of one or the product of its earlier exchanges, and the other a co-reactant, etchant, by-product or radical that it may meet. Such reactions run where doses overlap, and are only analogues of those on a surface. The reaction was listed by rule, so the same pair may react faster in another way, and its molecules may never have been made. Each is taken as a monomer, though some, such as BH3 and many of Al's, dimerise. Formulas show which atoms are joined, and no multiple bonds.", "method": {"program": "PySCF 2.15.1, in Gaussian basis sets with density fitting. Elements beyond Kr have scalar-relativistic core potentials, and lighter ones no relativity.", "search": "The learned potential OrbMol-v2 searched each molecule's shapes, conformers and spins. It sought the path from random guesses with the bonds half made, and by drawing the free molecules together, and followed each saddle down on both sides. Isomers of one complex are taken to interconvert freely.", "structures": "The lowest few forms of each molecule and the lowest path's saddles were relaxed in ωB97X-D3(BJ), in def2-TZVP with def2-SVP on C and H. So were that path's intermediates, and the reactants' complex and the deepest one where the potential binds them by over 34 kJ/mol, in one whole spin. That functional also gave the harmonic vibrations (by finite differences), the dipoles, the Mayer bond orders and the Hirshfeld charges, whose free atoms are spherical, spin-restricted Hartree–Fock ones.", "energies": "Single points on those structures in def2-TZVPD, with no counterpoise correction. ωB97M-V is the main method, and each molecule has the spin that is lowest in it. Open shells are unrestricted, and so is a singlet saddle, pair's complex or molecule with a partly filled d shell, where ωB97X-D3(BJ) finds that lower. Those states were tested for stability only in that functional, from which the others start. The d⁰ molecules of Cr, Ru and Os were tested too, unless a doubt says otherwise, but are taken as open shells only where all four functionals prefer that by 8 kJ/mol or more, since exact exchange favours it. Other singlet molecules are restricted and untested. r²SCAN has no exact exchange, and usually puts barriers too low. Spin–orbit coupling is left out, but for the levels of free O, OH and halogen atoms, which are from separate first-order PBE0 runs in our DFT code.", "thermal_terms": "Ideal gases at 1 bar, of rigid rotors with unscaled harmonic vibrations, each in one conformer. The entropy of modes under about 100 cm⁻¹ is damped by Grimme's formula. All the methods share these terms.", "rates": "Transition-state theory from the free reactants over each saddle, with Eckart's tunnelling. That is in series with their meeting, as hard spheres 5 Å across, and with the products' parting, by detailed balance with such a meeting (or for a single product, with its falling apart at kT/h). They're forward rates, in the limit of high pressure, with any complex in a steady state. An error of 10 kJ/mol changes one eightfold at 300 °C. The shared entropies' error can be tenfold too, and isn't in the spread."}, "known_errors": ["Against measurements on small molecules, ωB97M-V missed three of our five marks. Its reaction enthalpies are off by 7 kJ/mol on average (8%) in 27 cases with no transition metal, which passed, and by 20 (24%) in 14 with one, which missed. Its 16 rates of abstraction are off threefold on average, which passed. Its 12 other rates are off twentyfold, and their changes between like cases by 106%, which missed. The worst are its only two of transition metals: Ti(NMe2)4 with NH3 is ten million times too slow, for no known reason, and Fe(CO)4 with H2, which changes spin, 20,000 times too fast. Its 20 activation energies are off by 7 kJ/mol (42%), which missed. In that order CCSD(T), which lacks that Ti case, is off by 6%, 16%, elevenfold, eightfold and 21%. Four more cases have no calculated rate. Nearly all the rates are of silanes and germanes, and none is of Mo, W, Ru, Rh or Ir, nor of an exchange between centres, a silylation, an addition to an oxo or a transfer of O.", "In 47 random cases with a rate, most of them small, a separate search from other random starts gave one over ten times higher in 1 (2%), by 300,000 times, and over ten times lower in 2.", "DFT refines only the potential's lowest saddle for a stage, unless that fails. "], "molecules": {"Rh(EtCp)(CO)": {"spin": "singlet", "other_spins_over_it_kJ_mol": {"triplet": {"ωB97M-V": 6.3, "PW6B95-D3(BJ)": 6.6, "PBE0-D3(BJ)": 3.0, "r²SCAN-D4": 2.0}}, "charges_e": ["Rh +0.21"], "dipole_D": 2.0, "symmetry_number": 1}, "CH3CH2I": {"spin": "singlet", "reacting_bonds": ["C–I 2.13 Å, order 1.03"], "charges_e": ["C -0.08"], "dipole_D": 1.91, "symmetry_number": 1}, "Rh(C2H5)(EtCp)I(CO)": {"spin": "singlet", "reacting_bonds": ["Rh–C 2.09 Å, order 0.91", "Rh–I 2.61 Å, order 0.92"], "charges_e": ["Rh +0.34"], "dipole_D": 5.19, "symmetry_number": 1}}, "the_parted_bond_in_the_product": "C–I 3.28 Å, order 0.00", "reaction_enthalpy_at_298_K_kJ_mol": {"ωB97M-V": -196.2, "PW6B95-D3(BJ)": -194.1, "PBE0-D3(BJ)": -201.5, "r²SCAN-D4": -214.5, "range": "20.4 kJ/mol, 10% of their mean size", "signs": "agree"}, "of_which_zero_point_kJ_mol": 8.5, "reaction_entropy_at_298_K_J_mol_K": -194.9, "ωB97M-V_reaction_free_energy_at_1_bar_kJ_mol": {"100 °C": -122.9, "200 °C": -102.7, "300 °C": -82.5, "400 °C": -62.4}, "paths": [{"whole_spin": "singlet", "tries": 208, "path": "The lowest found. A lower one may exist.", "stages": [{"saddle_between": "the reactants' complex and the product, by descents in DFT", "imaginary_mode_cm-1": "410i", "enthalpy_over_the_free_reactants_at_298_K_kJ_mol": {"ωB97M-V": -11.5, "PW6B95-D3(BJ)": -23.7, "PBE0-D3(BJ)": -28.4, "r²SCAN-D4": -42.3, "range": "30.8 kJ/mol, 116% of their mean size", "signs": "agree"}, "of_which_zero_point_kJ_mol": 1.3, "entropy_at_298_K_J_mol_K": -184.4, "parting": ["C–I 2.40 Å, order 0.69"], "forming": ["Rh–C 2.61 Å, order 0.28", "Rh–I 2.63 Å, order 0.62"], "charge_on_the_first_reactants_atoms_e": -0.04, "structure_Å": "Rh 0.00 0.00 0.00; C -3.12 -2.08 0.39; H -3.02 -1.32 -0.41; H -2.73 -3.04 -0.01; H -4.19 -2.22 0.59; C -2.37 -1.65 1.64; H -2.51 -2.40 2.44; H -2.80 -0.71 2.03; C -0.89 -1.45 1.44; C -0.02 -2.23 0.66; H -0.29 -3.05 -0.01; C 1.29 -1.67 0.80; H 2.19 -2.02 0.28; C 1.28 -0.68 1.83; H 2.13 -0.11 2.19; C -0.07 -0.49 2.18; H -0.46 0.22 2.92; C -1.27 1.30 -0.29; O -2.05 2.12 -0.48; C 0.98 -1.71 -3.01; H 1.40 -2.27 -2.16; H 1.80 -1.37 -3.65; H 0.35 -2.42 -3.59; C 0.10 -0.58 -2.54; H -0.77 -0.93 -1.98; H -0.23 0.10 -3.33; I 1.68 1.04 -1.73"}], "lowest_complexes_found": [{"what": "the reactants' complex", "enthalpy_over_the_free_reactants_at_298_K_kJ_mol": {"ωB97M-V": -114.4, "PW6B95-D3(BJ)": -116.4, "PBE0-D3(BJ)": -124.7, "r²SCAN-D4": -126.8, "range": "12.4 kJ/mol, 10% of their mean size", "signs": "agree"}, "entropy_at_298_K_J_mol_K": -177.7, "parting": ["C–I 2.14 Å, order 0.98"], "forming": ["Rh–C 3.70 Å, order 0.02", "Rh–I 2.57 Å, order 0.64"], "charge_on_the_first_reactants_atoms_e": -0.17}]}], "rates": {"°C": [100, 200, 300, 400], "log10_rate_constant_cm3_per_molecule_and_s": {"ωB97M-V": [-14.6, -14.8, -15.0, -15.1], "PW6B95-D3(BJ)": [-12.8, -13.5, -13.9, -14.1], "PBE0-D3(BJ)": [-12.2, -13.0, -13.4, -13.8], "r²SCAN-D4": [-10.3, -11.4, -12.2, -12.7], "range": [4.3, 3.4, 2.8, 2.4]}, "ωB97M-V_log10_chance_per_collision": [-4.9, -5.2, -5.4, -5.6], "ωB97M-V_limited_at_300_°C_by": "a saddle", "ωB97M-V_tunnelling_factor_at_the_highest_saddle": [1.0, 1.0, 1.0, 1.0]}, "doubts": ["A single product has to lose its energy in collisions, so at a reactor's low pressure the rate can be far lower, or the product may fall apart in another way.", "Only side-on paths were sought, and none by attack on the carbon's back or by radicals.", "Some of these results are doubtful; see the notes after them."], "notes_on_the_results": {"doubts": ["Its highest saddle lies below the free reactants in electronic energy, where transition-state theory overstates the rate. No barrier was sought on the way into the complex before it."]}, "run_times": ["search over shapes, conformers and spins, with the learned potential OrbMol-v2, 2 runs (8 to 19 atoms): 19 to 220 s each on 4 vCPUs (AMD EPYC).", "ωB97X-D3(BJ) relaxations and vibrations, and single points in four functionals, in PySCF, 2 runs (19 to 27 atoms): 4,053 to 5,003 s each on 16 vCPUs (AMD EPYC).", "ωB97X-D3(BJ) relaxations and vibrations, and single points in four functionals, in PySCF (8 atoms): 100 s on 4 vCPUs (AMD EPYC).", "search over shapes, conformers and spins, with the learned potential OrbMol-v2 (27 atoms): 175 s on 16 vCPUs (Intel Xeon).", "search for a reaction's path, with the learned potential OrbMol-v2, 2 runs (27 atoms): 1,168 to 1,236 s each on 16 vCPUs (AMD EPYC).", "ωB97X-D3(BJ) saddle search and vibrations, and single points in four functionals, in PySCF (27 atoms): 6,909 s on 16 vCPUs (AMD EPYC).", "ωB97X-D3(BJ) relaxation of a complex, its vibrations, and single points in four functionals, in PySCF (27 atoms): 3,946 s on 16 vCPUs (AMD EPYC)."]}